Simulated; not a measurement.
{"series": "The cleavage of cubic perovskite SrTiO3", "what_changes": "the plane", "about": "These values are gathered from the members' own records, and the series may have further members that aren't given here. A pair of members is compared in the methods that have both. The methods disagree on it if two put it in opposite orders, each by more than any stated margin, and it's otherwise too close to tell if one is within that margin. Signs are counted likewise. A percentage is null where the mean size is within the margin. Agreement between methods doesn't show that they're right.", "quantities": [{"quantity": "the lowest relaxed work of separation, in J/m²", "methods_and_checks": ["The work of separation is the energy to part the crystal at a cut, per unit area, and so is the sum of the two new faces' energies. The rigid one moves the two sides apart with no atom relaxed, and the traction is its slope with the opening. r²SCAN relaxed a member in VASP 6.6.1 (a patched build), and any other functional is a single point on its structures, strained to its own lattice but for HSE06 and r²SCAN+rVV10. On the cases calculated so far, the main method missed its check against published measurements, most of them taken from abstracts or at second hand: Griffith's toughness was off by 31% (0.18 MPa√m) at the median of 37 measured planes of brittle crystals, and too low in 25, and the order was right in 92% of the pairs whose measurements differ by over 30%. The plane of lowest toughness was one that is seen to cleave most readily in 36 of 47 crystals."], "members": [{"member": "(1 0 0)", "note": "In r²SCAN this structure is unstable, or nearly so, even with no load: its lowest phonon is 2.88i THz at Γ, and its stiffness's least eigenvalue 123 GPa. So the values are those of a crystal that may distort only as far as its cell and symmetry allow. The cut's two faces differ, and charge or a field can pass between them through so thin a slab. The work may then depend on its thickness.", "r2SCAN": 2.45, "PBEsol": 2.28, "r2SCAN+rVV10": 2.85, "HSE06": 2.23}, {"member": "(1 1 0)", "note": "In r²SCAN this structure is unstable, or nearly so, even with no load: its lowest phonon is 2.88i THz at Γ, and its stiffness's least eigenvalue 123 GPa. So the values are those of a crystal that may distort only as far as its cell and symmetry allow. The narrow slab's relaxation reaches its held middle, whose bonds changed by up to 2.0% and whose forces reach 0.6 eV/Å. So a thicker slab may give a lower work. The wider slab's relaxation reaches its held middle, whose bonds changed by up to 3.1% and whose forces reach 0.6 eV/Å. So a thicker slab may give a lower work.", "r2SCAN": 2.47, "PBEsol": 2.26, "r2SCAN+rVV10": 2.91, "HSE06": 2.22}, {"member": "(1 1 1)", "note": "In r²SCAN this structure is unstable, or nearly so, even with no load: its lowest phonon is 2.88i THz at Γ, and its stiffness's least eigenvalue 123 GPa. So the values are those of a crystal that may distort only as far as its cell and symmetry allow. The narrow slab's relaxation reaches its held middle, whose bonds changed by up to 7.5% and whose forces reach 0.6 eV/Å. So a thicker slab may give a lower work. The cut's two faces differ, and charge or a field can pass between them through so thin a slab. The work may then depend on its thickness. The wider slab's relaxation reaches its held middle, whose bonds changed by up to 3.5% and whose forces reach 0.5 eV/Å. So a thicker slab may give a lower work.", "r2SCAN": 2.81, "PBEsol": 2.62, "r2SCAN+rVV10": 3.28, "HSE06": 2.46}], "agreement": {"margin": 0.03, "all methods": {"on_each_member's_sign": {"agree": 3, "disagree": 0}, "on_each_pair's_order": {"agree": 2, "disagree": 0, "too_close_to_tell": 1}}, "PBEsol against r2SCAN": {"on_each_member's_sign": {"agree": 3, "disagree": 0}, "on_each_pair's_order": {"agree": 2, "disagree": 0, "too_close_to_tell": 1}, "mean_difference": -0.19, "mean_absolute_difference_as_percent_of_the_mean_size": 7.4, "mean_absolute_difference_in_changes_between_members_as_percent_of_their_mean_size": 11.1}, "r2SCAN+rVV10 against r2SCAN": {"on_each_member's_sign": {"agree": 3, "disagree": 0}, "on_each_pair's_order": {"agree": 2, "disagree": 0, "too_close_to_tell": 1}, "mean_difference": 0.437, "mean_absolute_difference_as_percent_of_the_mean_size": 16.9, "mean_absolute_difference_in_changes_between_members_as_percent_of_their_mean_size": 19.4}, "HSE06 against r2SCAN": {"on_each_member's_sign": {"agree": 3, "disagree": 0}, "on_each_pair's_order": {"agree": 2, "disagree": 0, "too_close_to_tell": 1}, "mean_difference": -0.273, "mean_absolute_difference_as_percent_of_the_mean_size": 10.6, "mean_absolute_difference_in_changes_between_members_as_percent_of_their_mean_size": 36.1}}}, {"quantity": "the rigid work of separation, in J/m²", "methods_and_checks": ["The work of separation is the energy to part the crystal at a cut, per unit area, and so is the sum of the two new faces' energies. The rigid one moves the two sides apart with no atom relaxed, and the traction is its slope with the opening. r²SCAN relaxed a member in VASP 6.6.1 (a patched build), and any other functional is a single point on its structures, strained to its own lattice but for HSE06 and r²SCAN+rVV10. On the cases calculated so far, the main method missed its check against published measurements, most of them taken from abstracts or at second hand: Griffith's toughness was off by 31% (0.18 MPa√m) at the median of 37 measured planes of brittle crystals, and too low in 25, and the order was right in 92% of the pairs whose measurements differ by over 30%. The plane of lowest toughness was one that is seen to cleave most readily in 36 of 47 crystals."], "members": [{"member": "(1 0 0)", "note": "In r²SCAN this structure is unstable, or nearly so, even with no load: its lowest phonon is 2.88i THz at Γ, and its stiffness's least eigenvalue 123 GPa. So the values are those of a crystal that may distort only as far as its cell and symmetry allow. The cut's two faces differ, and charge or a field can pass between them through so thin a slab. The work may then depend on its thickness.", "r2SCAN": 2.85, "PBEsol": 2.68, "r2SCAN+rVV10": 3.25}, {"member": "(1 1 0)", "note": "In r²SCAN this structure is unstable, or nearly so, even with no load: its lowest phonon is 2.88i THz at Γ, and its stiffness's least eigenvalue 123 GPa. So the values are those of a crystal that may distort only as far as its cell and symmetry allow. The narrow slab's relaxation reaches its held middle, whose bonds changed by up to 2.0% and whose forces reach 0.6 eV/Å. So a thicker slab may give a lower work. The wider slab's relaxation reaches its held middle, whose bonds changed by up to 3.1% and whose forces reach 0.6 eV/Å. So a thicker slab may give a lower work.", "r2SCAN": 4.77, "PBEsol": 4.47, "r2SCAN+rVV10": 5.21}, {"member": "(1 1 1)", "note": "In r²SCAN this structure is unstable, or nearly so, even with no load: its lowest phonon is 2.88i THz at Γ, and its stiffness's least eigenvalue 123 GPa. So the values are those of a crystal that may distort only as far as its cell and symmetry allow. The narrow slab's relaxation reaches its held middle, whose bonds changed by up to 7.5% and whose forces reach 0.6 eV/Å. So a thicker slab may give a lower work. The cut's two faces differ, and charge or a field can pass between them through so thin a slab. The work may then depend on its thickness. The wider slab's relaxation reaches its held middle, whose bonds changed by up to 3.5% and whose forces reach 0.5 eV/Å. So a thicker slab may give a lower work.", "r2SCAN": 5.47, "PBEsol": 5.15, "r2SCAN+rVV10": 5.92}], "agreement": {"margin": 0.03, "all methods": {"on_each_member's_sign": {"agree": 3, "disagree": 0}, "on_each_pair's_order": {"agree": 3, "disagree": 0}}, "PBEsol against r2SCAN": {"on_each_member's_sign": {"agree": 3, "disagree": 0}, "on_each_pair's_order": {"agree": 3, "disagree": 0}, "mean_difference": -0.263, "mean_absolute_difference_as_percent_of_the_mean_size": 6.0, "mean_absolute_difference_in_changes_between_members_as_percent_of_their_mean_size": 5.7}, "r2SCAN+rVV10 against r2SCAN": {"on_each_member's_sign": {"agree": 3, "disagree": 0}, "on_each_pair's_order": {"agree": 3, "disagree": 0}, "mean_difference": 0.43, "mean_absolute_difference_as_percent_of_the_mean_size": 9.9, "mean_absolute_difference_in_changes_between_members_as_percent_of_their_mean_size": 1.9}}}, {"quantity": "the peak of the rigid traction, in GPa", "methods_and_checks": ["The work of separation is the energy to part the crystal at a cut, per unit area, and so is the sum of the two new faces' energies. The rigid one moves the two sides apart with no atom relaxed, and the traction is its slope with the opening. r²SCAN relaxed a member in VASP 6.6.1 (a patched build), and any other functional is a single point on its structures, strained to its own lattice but for HSE06 and r²SCAN+rVV10. On the cases calculated so far, the main method missed its check against published measurements, most of them taken from abstracts or at second hand: Griffith's toughness was off by 31% (0.18 MPa√m) at the median of 37 measured planes of brittle crystals, and too low in 25, and the order was right in 92% of the pairs whose measurements differ by over 30%. The plane of lowest toughness was one that is seen to cleave most readily in 36 of 47 crystals."], "members": [{"member": "(1 0 0)", "note": "In r²SCAN this structure is unstable, or nearly so, even with no load: its lowest phonon is 2.88i THz at Γ, and its stiffness's least eigenvalue 123 GPa. So the values are those of a crystal that may distort only as far as its cell and symmetry allow. The cut's two faces differ, and charge or a field can pass between them through so thin a slab. The work may then depend on its thickness.", "r2SCAN": 21.0, "PBEsol": 20.5, "r2SCAN+rVV10": 22.4}, {"member": "(1 1 0)", "note": "In r²SCAN this structure is unstable, or nearly so, even with no load: its lowest phonon is 2.88i THz at Γ, and its stiffness's least eigenvalue 123 GPa. So the values are those of a crystal that may distort only as far as its cell and symmetry allow. The narrow slab's relaxation reaches its held middle, whose bonds changed by up to 2.0% and whose forces reach 0.6 eV/Å. So a thicker slab may give a lower work. The wider slab's relaxation reaches its held middle, whose bonds changed by up to 3.1% and whose forces reach 0.6 eV/Å. So a thicker slab may give a lower work.", "r2SCAN": 31.9, "PBEsol": 30.6, "r2SCAN+rVV10": 33.3}, {"member": "(1 1 1)", "note": "In r²SCAN this structure is unstable, or nearly so, even with no load: its lowest phonon is 2.88i THz at Γ, and its stiffness's least eigenvalue 123 GPa. So the values are those of a crystal that may distort only as far as its cell and symmetry allow. The narrow slab's relaxation reaches its held middle, whose bonds changed by up to 7.5% and whose forces reach 0.6 eV/Å. So a thicker slab may give a lower work. The cut's two faces differ, and charge or a field can pass between them through so thin a slab. The work may then depend on its thickness. The wider slab's relaxation reaches its held middle, whose bonds changed by up to 3.5% and whose forces reach 0.5 eV/Å. So a thicker slab may give a lower work.", "r2SCAN": 35.2, "PBEsol": 33.8, "r2SCAN+rVV10": 36.7}], "agreement": {"margin": 0.3, "all methods": {"on_each_member's_sign": {"agree": 3, "disagree": 0}, "on_each_pair's_order": {"agree": 3, "disagree": 0}}, "PBEsol against r2SCAN": {"on_each_member's_sign": {"agree": 3, "disagree": 0}, "on_each_pair's_order": {"agree": 3, "disagree": 0}, "mean_difference": -1.07, "mean_absolute_difference_as_percent_of_the_mean_size": 3.6, "mean_absolute_difference_in_changes_between_members_as_percent_of_their_mean_size": 6.3}, "r2SCAN+rVV10 against r2SCAN": {"on_each_member's_sign": {"agree": 3, "disagree": 0}, "on_each_pair's_order": {"agree": 3, "disagree": 0}, "mean_difference": 1.43, "mean_absolute_difference_as_percent_of_the_mean_size": 4.9, "mean_absolute_difference_in_changes_between_members_as_percent_of_their_mean_size": 0.7}}}]}